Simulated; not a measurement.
{"property": "ideal shear strength", "host": "ZrAl3", "host_structure": "D0₂₃", "load": "shear on (0 0 1) along [0 1 0]", "series": ["Ideal strengths of D0₂₃ ZrAl3", "The ideal strength of D0₂₃ crystals in shear on (0 0 1) along [0 1 0]"], "definition": "The crystal's (0 0 1) planes, whose normal is z, are sheared evenly towards [0 1 0], which is x, with its atoms and the other five stresses relaxed. The ideal strength is the first peak of the true stress against the engineering strain, along a path that keeps the cell's periodicity and the symmetry that the load leaves. It is an upper bound for a crystal with no defects, and real ones usually fail far below it.", "method": "r²SCAN, PBEsol and RPBE each relaxed the crystal and followed its own path, in VASP 6.6.1 (a patched build), in a cell of 8 atoms with 576 k-points and Methfessel–Paxton smearing of 0.2 eV. All values are from plane waves to 600 eV and the PAW datasets Zr_sv_GW and Al. Stresses were corrected for the basis's Pulay stress. An optimiser of ours relaxed whatever the load's symmetry leaves free, until what was left should change the stress by about 1% or 0.02 GPa, though a point, even the peak, can be some 6% high where the crystal is about to give way. The highest point was then nudged, within that symmetry, and relaxed again more tightly. A fall of under 2% or 0.12 GPa isn't counted as a peak. The peak is the highest calculated point, so its strain can be off by half a step, and its stress can be about 2% low. The runs had no spin, and at the highest stress a start from parallel moments found no lower state. r²SCAN's path was tested near its highest stress, and further back if it was unstable there. The test took the phonons by finite displacements (Phonopy), at the 2 wavevectors of a supercell of 16 atoms with 160 k-points, and long waves in every direction from the elastic constants under that stress. It misses instabilities at other wavevectors, and any that has healed by that strain. Wavevectors are in the conventional cell's reciprocal vectors. There is no spin–orbit coupling, zero-point motion or temperature.", "known_errors": "On the cases calculated so far, the main method missed its check against published measurements, most of them taken from abstracts or at second hand: a crystal's lowest limit in shear differed from the stress at an indenter's first pop-in by 38% (1.9 GPa) at the median of 22 crystals, and was the higher in 12, and the order was right in 83% of the pairs whose measurements differ by over 30%. In a sample of cases, a finer k-mesh with less smearing moved most peaks by under 1%, but several metals' by up to 7%. Where a curve pauses, the mesh can also decide whether that pause counts as the first peak, and so change the value severalfold. Single points in a second code, our DFT code, on the same structures gave most peak stresses within 2%, and all over 1 GPa within 6%. A metal's first slope is less certain than its peak. ", "peak_stress_GPa": {"r2SCAN": 14.9, "PBEsol": 14.2, "RPBE": 12.4}, "agreement": "The methods span 2.5 GPa, or 18% of their mean size.", "strain_at_the_peak_percent": {"r2SCAN": 24.5, "PBEsol": 24.5, "RPBE": 22.8}, "how_the_path_ends": {"r2SCAN, PBEsol and RPBE": "The stress passes through a smooth peak."}, "earlier_instability": "In r²SCAN no tested phonon or long wave is clearly unstable at a strain of 23.4%, where the stress is 100% of its highest.", "peak_stress_over_modulus_under_this_load_r2SCAN": 0.161, "unstrained_crystal": {"space_group": "I4/mmm (139)", "conventional_cell_to_which_the_indices_refer": {"r2SCAN": {"a_ang": 3.999, "c_ang": 17.208}, "PBEsol": {"a_ang": 3.988, "c_ang": 17.178}, "RPBE": {"a_ang": 4.041, "c_ang": 17.424}}, "modulus_under_this_load_from_the_elastic_constants_r2SCAN_GPa": 93, "the_same_from_a_parabola_through_the_path's_first_three_points_r2SCAN_GPa": 93, "structure_r2SCAN": {"cell_ang": [[2.0, 2.0, 8.604], [-2.0, -2.0, 8.604], [2.0, -2.0, -8.604]], "atoms_ang": ["Zr 0.000 0.000 2.043", "Zr 0.000 0.000 15.165", "Al 2.000 0.000 0.000", "Al 0.000 -2.000 0.000", "Al 2.000 0.000 4.302", "Al 0.000 -2.000 4.302", "Al 0.000 0.000 6.443", "Al 0.000 0.000 10.765"]}}, "path_r2SCAN": {"columns": ["strain_percent", "stress_GPa", "energy_meV_per_atom", "volume_change_percent", "strain_along_z_percent", "the_Zr–Al_bond_that_stretches_most_ang"], "rows": ["0.0 | 0.0 | 0.0 | 0.0 | 0.0 | 3.017", "1.4 | 1.3 | 1.0 | 0.0 | 0.0 | 3.041", "3.5 | 3.23 | 6.1 | 0.1 | 0.1 | 3.08", "7.0 | 6.31 | 24.0 | 0.5 | 0.3 | 3.15", "10.5 | 9.05 | 52.8 | 1.0 | 0.7 | 3.229", "14.0 | 11.2 | 90.2 | 1.8 | 1.1 | 3.323", "17.5 | 12.8 | 133.8 | 2.7 | 1.6 | 3.435", "21.0 | 14.2 | 183.3 | 3.9 | 2.4 | 3.551", "23.4 | 14.9 | 219.9 | 4.7 | 3.1 | 3.65", "24.5 | 14.9 | 237.6 | 5.3 | 3.5 | 3.724", "24.9 | 14.9 | 244.6 | 5.5 | 3.7 | 3.749"]}, "tests_of_stability_r2SCAN": {"columns": ["strain_percent", "lowest_phonon", "stiffness_of_the_softest_long_wave_GPa"], "rows": ["23.4 | 1.86 THz at Γ | 14.6"]}, "path_PBEsol_strain_percent_and_stress_GPa": "0.0 0.0; 1.4 1.24; 3.5 3.09; 7.0 6.04; 10.5 8.6; 14.0 10.6; 17.5 12.1; 21.0 13.4; 24.5 14.2; 25.4 14.1; 25.8 7.22; 26.2 6.5; 28.0 4.67", "path_RPBE_strain_percent_and_stress_GPa": "0.0 0.0; 1.4 1.12; 3.5 2.79; 7.0 5.43; 10.5 7.73; 14.0 9.47; 17.5 10.7; 21.0 12.0; 22.8 12.4; 24.5 12.3; 24.9 6.26; 25.4 5.84; 26.2 5.09; 28.0 4.34", "at_the_highest_stress_r2SCAN": {"space_group": "C2/m (12)", "stresses_xx_yy_zz_yz_xz_xy_GPa_tension_positive": [0.0, 0.01, 0.0, 0.0, 14.9, 0.0], "bonds_in_the_cell_with_their_lengths_unstrained_and_here_ang": ["2 Zr–Al: 3.02 to 3.72", "2 Al–Al: 2.93 to 3.42", "2 Zr–Al: 2.86 to 3.22", "2 Al–Al: 2.94 to 3.31", "4 Al–Al: 2.93 to 3.13", "2 Al–Al: 2.83 to 2.98", "4 Zr–Al: 3.02 to 3.08", "7 more sets", "2 Al–Al: 2.94 to 2.75", "2 Zr–Al: 3.02 to 2.77", "2 Al–Al: 2.93 to 2.66"], "structure": {"cell_ang": [[4.177, 1.965, 8.906], [0.039, -1.965, 8.906], [-0.039, -1.965, -8.906]], "atoms_ang": ["Zr 0.390 0.000 2.085", "Zr 3.826 0.000 15.727", "Al 2.069 0.000 0.000", "Al 0.000 -1.965 0.000", "Al 3.207 0.000 4.521", "Al 0.970 -1.965 4.385", "Al 1.695 0.000 6.715", "Al 2.520 0.000 11.097"]}}, "run_times": ["r²SCAN relaxation of the crystal, in VASP (8 atoms): 1,007 s on 32 vCPUs (Intel Xeon).", "r²SCAN relaxations along the path, in VASP, 8 runs (8 atoms): 1,542 to 5,933 s each on 32 vCPUs (AMD EPYC, Intel Xeon).", "r²SCAN single point at the peak, and a trial of moments, in VASP (8 atoms): 606 s on 32 vCPUs (AMD EPYC).", "r²SCAN phonons and stiffness of the unstrained crystal, in VASP (32 atoms): 8,121 s on 32 vCPUs (Intel Xeon).", "r²SCAN phonons and stiffness of the strained crystal, in VASP (16 atoms): 6,871 s on 32 vCPUs (AMD EPYC).", "PBEsol relaxation of the crystal, in VASP (8 atoms): 119 s on 32 vCPUs (AMD EPYC).", "PBEsol relaxations along the path, in VASP, 3 runs (8 atoms): 1,502 to 2,177 s each on 32 vCPUs (AMD EPYC).", "RPBE relaxation of the crystal, in VASP (8 atoms): 197 s on 32 vCPUs (AMD EPYC).", "RPBE relaxations along the path, in VASP, 4 runs (8 atoms): 352 to 1,775 s each on 32 vCPUs (AMD EPYC, Intel Xeon)."]}